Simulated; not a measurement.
{"series": "Reactions at a model of an amino group on oxide (silicon oxynitride, as Si(NH2)(OSiH3)3), at its H–NHSi(OSiH3)3: oxidative addition", "what_changes": "the molecule", "about": "These values are gathered from the members' own records, and the series may have further members that aren't given here. A pair of members is compared in the methods that have both. The methods disagree on it if two put it in opposite orders, each by more than any stated margin, and it's otherwise too close to tell if one is within that margin. Signs are counted likewise. A percentage is null where the mean size is within the margin. Agreement between methods doesn't show that they're right.", "quantities": [{"quantity": "the reaction's enthalpy at 298 K, in kJ/mol", "methods_and_checks": ["Single points in def2-TZVPD in PySCF, on ωB97X-D3(BJ) structures (or in a few cases ωB97X-V's) that the learned potential OrbMol-v2 proposed, with harmonic thermal terms. Each is one reaction of free molecules in the gas, which was listed by rule, and the pair may react faster in another way. Against measurements on small molecules, ωB97M-V missed three of our five marks. Its reaction enthalpies are off by 7 kJ/mol on average (8%) in 27 cases with no transition metal, which passed, and by 20 (24%) in 14 with one, which missed. Its 16 rates of abstraction are off threefold on average, which passed. Its 12 other rates are off twentyfold, and their changes between like cases by 106%, which missed. The worst are its only two of transition metals: Ti(NMe2)4 with NH3 is ten million times too slow, for no known reason, and Fe(CO)4 with H2, which changes spin, 20,000 times too fast. Its 20 activation energies are off by 7 kJ/mol (42%), which missed. In that order CCSD(T), which lacks that Ti case, is off by 6%, 16%, elevenfold, eightfold and 21%. Four more cases have no calculated rate. Nearly all the rates are of silanes and germanes, and none is of Mo, W, Ru, Rh or Ir, nor of an exchange between centres, a silylation, an addition to an oxo or a transfer of O. The second reactant is a small molecule that stands for one site of a surface, and its other groups only cap the bonds that would go on into the solid. It's free in the gas, so it lacks the solid's stiffness, crowding and neighbouring sites, and a cap that bends round and binds can set a value or a trend. Each molecule is taken as a monomer, though some dimerise, as many of Al's do. No site's model was checked against a measurement on a surface. So a small difference between two sites may be chance."], "members": [{"member": "CoCp(CO) + Si(NH2)(OSiH3)3 → CoH(NHSi(OSiH3)3)Cp(CO) (Cp is cyclopentadienyl, C5H5) (CoCp(CO) as a triplet)", "note": "CoCp(CO) is a fragment of the precursor CoCp(CO)2, and the cost of making it is left out. Its own record has doubts.", "ωB97M-V": 32.4, "PW6B95-D3(BJ)": 40.3, "PBE0-D3(BJ)": 43.1, "r²SCAN-D4": -9.7}, {"member": "Mo(CO)5 + Si(NH2)(OSiH3)3 → MoH(NHSi(OSiH3)3)(CO)5", "note": "Mo(CO)5 is a fragment of the precursor Mo(CO)6, and the cost of making it is left out. The pair has a bound form at -115 kJ/mol in ωB97M-V, far under both the free reactants and the products. Unless only a cap holds that, the molecule may stay on the site instead, or react in another way. Its own record has other doubts.", "ωB97M-V": 1.4, "PW6B95-D3(BJ)": 22.1, "PBE0-D3(BJ)": 23.9, "r²SCAN-D4": 23.6}, {"member": "Mo(MeCp)(CO)(NO) + Si(NH2)(OSiH3)3 → MoH(NHSi(OSiH3)3)(MeCp)(CO)(NO) (MeCp is methylcyclopentadienyl, C6H7)", "note": "Mo(MeCp)(CO)(NO) is a fragment of the precursor Mo(MeCp)(CO)2(NO), and the cost of making it is left out. Its own record has doubts.", "ωB97M-V": -92.9, "PW6B95-D3(BJ)": -89.6, "PBE0-D3(BJ)": -89.5, "r²SCAN-D4": -98.6}, {"member": "Mo(cyclo[CH2CHCHCHCHCHCH])(CO)2 + Si(NH2)(OSiH3)3 → MoH(NHSi(OSiH3)3)(cyclo[CH2CHCHCHCHCHCH])(CO)2", "note": "Mo(cyclo[CH2CHCHCHCHCHCH])(CO)2 is a fragment of the precursor Mo(cyclo[CH2CHCHCHCHCHCH])(CO)3, and the cost of making it is left out. Its own record has doubts.", "ωB97M-V": -64.8, "PW6B95-D3(BJ)": -55.6, "PBE0-D3(BJ)": -51.3, "r²SCAN-D4": -57.0}, {"member": "MoCp2 + Si(NH2)(OSiH3)3 → MoH(NHSi(OSiH3)3)Cp2 (Cp is cyclopentadienyl, C5H5) (MoCp2 as a triplet)", "note": "MoCp2 is a fragment of the precursor MoH2Cp2, and the cost of making it is left out. Its own record has doubts.", "ωB97M-V": -84.8, "PW6B95-D3(BJ)": -100.0, "PBE0-D3(BJ)": -89.5, "r²SCAN-D4": -101.0}, {"member": "Ru(C2H5)Cp(CO) + Si(NH2)(OSiH3)3 → RuH(NHSi(OSiH3)3)(C2H5)Cp(CO) (Cp is cyclopentadienyl, C5H5)", "note": "Ru(C2H5)Cp(CO) is a fragment of the precursor Ru(C2H5)Cp(CO)2, and the cost of making it is left out. Its own record has doubts.", "ωB97M-V": 41.7, "PW6B95-D3(BJ)": 45.3, "PBE0-D3(BJ)": 41.0, "r²SCAN-D4": 25.6}, {"member": "Ru(dmbd)(CO)2 + Si(NH2)(OSiH3)3 → RuH(NHSi(OSiH3)3)(dmbd)(CO)2 (dmbd is 2,3-dimethylbutadiene, C6H10)", "note": "Ru(dmbd)(CO)2 is a fragment of the precursor Ru(dmbd)(CO)3, and the cost of making it is left out.", "ωB97M-V": -13.4, "PW6B95-D3(BJ)": -3.8, "PBE0-D3(BJ)": 3.9, "r²SCAN-D4": -5.4}, {"member": "Ru(tmm)(CO)2 + Si(NH2)(OSiH3)3 → RuH(NHSi(OSiH3)3)(tmm)(CO)2 (tmm is trimethylenemethane, C4H6)", "note": "Ru(tmm)(CO)2 is a fragment of the precursor Ru(tmm)(CO)3, and the cost of making it is left out. The pair has a bound form at -119 kJ/mol in ωB97M-V, far under both the free reactants and the products. Unless only a cap holds that, the molecule may stay on the site instead, or react in another way. Its own record has other doubts.", "ωB97M-V": 63.0, "PW6B95-D3(BJ)": 66.7, "PBE0-D3(BJ)": 57.4, "r²SCAN-D4": 45.7}], "agreement": {"margin": 4.0, "all methods": {"on_each_member's_sign": {"agree": 5, "disagree": 1, "too_close_to_tell": 2}, "on_each_pair's_order": {"agree": 23, "disagree": 3, "too_close_to_tell": 2}}, "PW6B95-D3(BJ) against ωB97M-V": {"on_each_member's_sign": {"agree": 6, "disagree": 0, "too_close_to_tell": 2}, "on_each_pair's_order": {"agree": 27, "disagree": 1}, "mean_difference": 5.35, "mean_absolute_difference_as_percent_of_the_mean_size": 18.6, "mean_absolute_difference_in_changes_between_members_as_percent_of_their_mean_size": 15.0}, "PBE0-D3(BJ) against ωB97M-V": {"on_each_member's_sign": {"agree": 6, "disagree": 0, "too_close_to_tell": 2}, "on_each_pair's_order": {"agree": 26, "disagree": 0, "too_close_to_tell": 2}, "mean_difference": 7.05, "mean_absolute_difference_as_percent_of_the_mean_size": 19.9, "mean_absolute_difference_in_changes_between_members_as_percent_of_their_mean_size": 17.6}, "r²SCAN-D4 against ωB97M-V": {"on_each_member's_sign": {"agree": 6, "disagree": 1, "too_close_to_tell": 1}, "on_each_pair's_order": {"agree": 24, "disagree": 2, "too_close_to_tell": 2}, "mean_difference": -7.42, "mean_absolute_difference_as_percent_of_the_mean_size": 34.3, "mean_absolute_difference_in_changes_between_members_as_percent_of_their_mean_size": 32.5}}}, {"quantity": "the enthalpy of the fastest path's highest saddle over the free reactants at 298 K, in kJ/mol", "methods_and_checks": ["Single points in def2-TZVPD in PySCF, on ωB97X-D3(BJ) structures (or in a few cases ωB97X-V's) that the learned potential OrbMol-v2 proposed, with harmonic thermal terms. Each is one reaction of free molecules in the gas, which was listed by rule, and the pair may react faster in another way. Against measurements on small molecules, ωB97M-V missed three of our five marks. Its reaction enthalpies are off by 7 kJ/mol on average (8%) in 27 cases with no transition metal, which passed, and by 20 (24%) in 14 with one, which missed. Its 16 rates of abstraction are off threefold on average, which passed. Its 12 other rates are off twentyfold, and their changes between like cases by 106%, which missed. The worst are its only two of transition metals: Ti(NMe2)4 with NH3 is ten million times too slow, for no known reason, and Fe(CO)4 with H2, which changes spin, 20,000 times too fast. Its 20 activation energies are off by 7 kJ/mol (42%), which missed. In that order CCSD(T), which lacks that Ti case, is off by 6%, 16%, elevenfold, eightfold and 21%. Four more cases have no calculated rate. Nearly all the rates are of silanes and germanes, and none is of Mo, W, Ru, Rh or Ir, nor of an exchange between centres, a silylation, an addition to an oxo or a transfer of O. The second reactant is a small molecule that stands for one site of a surface, and its other groups only cap the bonds that would go on into the solid. It's free in the gas, so it lacks the solid's stiffness, crowding and neighbouring sites, and a cap that bends round and binds can set a value or a trend. Each molecule is taken as a monomer, though some dimerise, as many of Al's do. No site's model was checked against a measurement on a surface. So a small difference between two sites may be chance."], "members": [{"member": "CoCp(CO) + Si(NH2)(OSiH3)3 → CoH(NHSi(OSiH3)3)Cp(CO) (Cp is cyclopentadienyl, C5H5) (CoCp(CO) as a triplet)", "note": "CoCp(CO) is a fragment of the precursor CoCp(CO)2, and the cost of making it is left out. Its own record has doubts.", "ωB97M-V": 76.3, "PW6B95-D3(BJ)": 78.3, "PBE0-D3(BJ)": 76.3, "r²SCAN-D4": 22.5}, {"member": "Mo(CO)5 + Si(NH2)(OSiH3)3 → MoH(NHSi(OSiH3)3)(CO)5", "note": "Mo(CO)5 is a fragment of the precursor Mo(CO)6, and the cost of making it is left out. Its own record has doubts.", "ωB97M-V": 73.5, "PW6B95-D3(BJ)": 82.8, "PBE0-D3(BJ)": 81.2, "r²SCAN-D4": 76.7}, {"member": "Mo(MeCp)(CO)(NO) + Si(NH2)(OSiH3)3 → MoH(NHSi(OSiH3)3)(MeCp)(CO)(NO) (MeCp is methylcyclopentadienyl, C6H7)", "note": "Mo(MeCp)(CO)(NO) is a fragment of the precursor Mo(MeCp)(CO)2(NO), and the cost of making it is left out. Its own record has doubts.", "ωB97M-V": -15.4, "PW6B95-D3(BJ)": -23.3, "PBE0-D3(BJ)": -31.7, "r²SCAN-D4": -38.8}, {"member": "Mo(cyclo[CH2CHCHCHCHCHCH])(CO)2 + Si(NH2)(OSiH3)3 → MoH(NHSi(OSiH3)3)(cyclo[CH2CHCHCHCHCHCH])(CO)2", "note": "Mo(cyclo[CH2CHCHCHCHCHCH])(CO)2 is a fragment of the precursor Mo(cyclo[CH2CHCHCHCHCHCH])(CO)3, and the cost of making it is left out. Its own record has doubts.", "ωB97M-V": 11.5, "PW6B95-D3(BJ)": 8.3, "PBE0-D3(BJ)": -1.4, "r²SCAN-D4": -9.5}, {"member": "MoCp2 + Si(NH2)(OSiH3)3 → MoH(NHSi(OSiH3)3)Cp2 (Cp is cyclopentadienyl, C5H5) (MoCp2 as a triplet)", "note": "MoCp2 is a fragment of the precursor MoH2Cp2, and the cost of making it is left out. Its own record has doubts.", "ωB97M-V": 40.7, "PW6B95-D3(BJ)": 19.4, "PBE0-D3(BJ)": 28.2, "r²SCAN-D4": 20.5}, {"member": "Ru(C2H5)Cp(CO) + Si(NH2)(OSiH3)3 → RuH(NHSi(OSiH3)3)(C2H5)Cp(CO) (Cp is cyclopentadienyl, C5H5)", "note": "Ru(C2H5)Cp(CO) is a fragment of the precursor Ru(C2H5)Cp(CO)2, and the cost of making it is left out. Its own record has doubts.", "ωB97M-V": 64.1, "PW6B95-D3(BJ)": 63.8, "PBE0-D3(BJ)": 58.3, "r²SCAN-D4": 45.5}, {"member": "Ru(chd)(CO)2 + Si(NH2)(OSiH3)3 → RuH(NHSi(OSiH3)3)(chd)(CO)2 (chd is 1,3-cyclohexadiene, C6H8)", "note": "Ru(chd)(CO)2 is a fragment of the precursor Ru(chd)(CO)3, and the cost of making it is left out. Its own record has doubts.", "ωB97M-V": 53.7, "PW6B95-D3(BJ)": 65.9, "PBE0-D3(BJ)": 60.5, "r²SCAN-D4": 58.5}, {"member": "Ru(dmbd)(CO)2 + Si(NH2)(OSiH3)3 → RuH(NHSi(OSiH3)3)(dmbd)(CO)2 (dmbd is 2,3-dimethylbutadiene, C6H10)", "note": "Ru(dmbd)(CO)2 is a fragment of the precursor Ru(dmbd)(CO)3, and the cost of making it is left out.", "ωB97M-V": 49.0, "PW6B95-D3(BJ)": 59.9, "PBE0-D3(BJ)": 57.0, "r²SCAN-D4": 53.8}, {"member": "Ru(tmm)(CO)2 + Si(NH2)(OSiH3)3 → RuH(NHSi(OSiH3)3)(tmm)(CO)2 (tmm is trimethylenemethane, C4H6)", "note": "Ru(tmm)(CO)2 is a fragment of the precursor Ru(tmm)(CO)3, and the cost of making it is left out. Its own record has doubts.", "ωB97M-V": 69.9, "PW6B95-D3(BJ)": 75.2, "PBE0-D3(BJ)": 65.3, "r²SCAN-D4": 55.4}], "agreement": {"margin": 4.0, "all methods": {"on_each_member's_sign": {"agree": 8, "disagree": 1}, "on_each_pair's_order": {"agree": 24, "disagree": 6, "too_close_to_tell": 6}}, "PW6B95-D3(BJ) against ωB97M-V": {"on_each_member's_sign": {"agree": 9, "disagree": 0}, "on_each_pair's_order": {"agree": 31, "disagree": 0, "too_close_to_tell": 5}, "mean_difference": 0.778, "mean_absolute_difference_as_percent_of_the_mean_size": 15.9, "mean_absolute_difference_in_changes_between_members_as_percent_of_their_mean_size": 35.3}, "PBE0-D3(BJ) against ωB97M-V": {"on_each_member's_sign": {"agree": 8, "disagree": 0, "too_close_to_tell": 1}, "on_each_pair's_order": {"agree": 31, "disagree": 0, "too_close_to_tell": 5}, "mean_difference": -3.29, "mean_absolute_difference_as_percent_of_the_mean_size": 16.4, "mean_absolute_difference_in_changes_between_members_as_percent_of_their_mean_size": 32.5}, "r²SCAN-D4 against ωB97M-V": {"on_each_member's_sign": {"agree": 8, "disagree": 1}, "on_each_pair's_order": {"agree": 25, "disagree": 6, "too_close_to_tell": 5}, "mean_difference": -15.4, "mean_absolute_difference_as_percent_of_the_mean_size": 36.2, "mean_absolute_difference_in_changes_between_members_as_percent_of_their_mean_size": 59.6}}}]}